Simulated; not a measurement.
{"formula": "Y2Pd3CuSn4", "space_group": "P-4m2", "property": "orbital make-up of the electronic states", "method": {"name": "r²SCAN, with Löwdin's projections of the states", "program": "our DFT code", "known_error": "In our tests on 61 crystals, our DFT code and VASP agreed within 0.05 eV on a centre and 1 point on a share nine times in ten, but another choice of orbitals often changes a share by 10 to 60% of itself, and typically moves a centre by 0.1 eV, or by 0.3 for an early metal's d and 0.7 for a metal's p."}, "notes": ["Our DFT code projects the states on free atoms' orbitals, made orthogonal by Löwdin's method, and our own script averages over energy, so counts and shares are approximate.", "A shell's centre is the mean energy of the middle 80% of its filled states, over all its element's atoms, and its marks are the means around their 10% and 90% points. Its count includes its share of the bonds, so a formally empty shell has one too.", "Energies are from the Fermi level, and states are counted down to −12 eV, or −17 for Y 4d, Sn 5s and Sn 5p. A shell may have gaps between its marks, so its centre is a mean and needn't be a level. Weight in a distant band can pull a mark far out, and the centre too.", "Densities of states are of both spins, and are converged to about 5%, except beside narrow peaks and in dips. Those at the Fermi level are averaged over about 0.1 eV, so beside a steep edge they take in its tail.", "The rest of the states lies in shells that aren't named, such as most elements' outer s, or in no orbital, as between the atoms. Most metals' empty p shells aren't projected on, so their neighbours' counts and shares take in part of that weight.", "The d shell of Y is wide enough to take in part of the neighbours' states, so its weight in the filled states and at the Fermi level can be too high.", "These states are calculated without spin–orbit coupling, which would split Sn 5p."], "values": {"filled_shells": {"Y 4d": {"electrons_per_atom": 2.0, "centre_eV": -2.08, "lower_mark_eV": -6.5, "upper_mark_eV": -0.3}, "Pd 4d": {"electrons_per_atom": 9.3, "centre_eV": -3.59, "lower_mark_eV": -4.9, "upper_mark_eV": -2.0}, "Cu 3d": {"electrons_per_atom": 9.7, "centre_eV": -3.14, "lower_mark_eV": -4.0, "upper_mark_eV": -2.3}, "Sn 5s": {"electrons_per_atom": 1.4, "centre_eV": -7.93, "lower_mark_eV": -10.0, "upper_mark_eV": -2.7}, "Sn 5p": {"electrons_per_atom": 2.9, "centre_eV": -3.16, "lower_mark_eV": -6.2, "upper_mark_eV": -0.6}}, "states_at_the_fermi_level_per_eV_per_atom": 0.42, "mean_states_per_eV_per_atom_in_ranges_from_the_fermi_level": {"−1.5 to 0 eV": 0.55, "−0.3 to 0 eV": 0.44, "0 to 0.3 eV": 0.38, "0 to 1.5 eV": 0.33}, "shares_at_the_fermi_level_percent": {"Sn 5p": 35, "Y 4d": 33, "Pd 4d": 15, "Sn 5s": 6, "Cu 3d": 3, "the rest": 8}, "states_at_the_fermi_level_per_eV_per_atom_of_its_element": {"Y 4d": 0.69, "Pd 4d": 0.21, "Cu 3d": 0.11, "Sn 5s": 0.064, "Sn 5p": 0.37}}, "structure": {"cell": {"a": 4.395, "c": 11.033}, "sites": [["Y", "2g", 0, 0.5, 0.2329], ["Pd", "1a", 0, 0, 0], ["Pd", "2g", 0, 0.5, 0.6382], ["Cu", "1b", 0.5, 0.5, 0], ["Sn", "1c", 0.5, 0.5, 0.5], ["Sn", "1d", 0, 0, 0.5], ["Sn", "2g", 0, 0.5, 0.8713]], "relaxed_in": "r²SCAN", "starting_structure": "a guess, made by putting other elements into a known structure and scaling its cell"}, "ground_state": {"method": "r²SCAN", "program": "our DFT code", "energy_above_hull_meV_per_atom": 52, "magnetic_order": "none"}, "notes_on_the_results": {"notes": ["Within 1.5 eV of the Fermi level the density of states, per eV and atom and averaged over about 0.1 eV, is highest (0.68) at −1.25 eV. Within 1.5 eV of the Fermi level it is lowest (0.17) at +1.45 eV."]}, "run_times": {"this_property": ["Our DFT code, r²SCAN single point with density of states (10 atoms, 256 k-points, 1,350-point k-mesh for the density of states): 40 s on 16 vCPUs (AMD EPYC)."]}}